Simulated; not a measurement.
{"series": "Wet etching by HO₂⁻, as an oxidant, with no further water molecules: Si–H, with H or SiH₃ on the centre", "what_changes": "the number of SiH₃ groups on the centre", "about": "These values are gathered from the members' own records, and the series may have further members that aren't given here. A pair of members is compared in the methods that have both. The methods disagree on it if two put it in opposite orders, each by more than any stated margin, and it's otherwise too close to tell if one is within that margin. Signs are counted likewise. A percentage is null where the mean size is within the margin. Agreement between methods doesn't show that they're right.", "quantities": [{"quantity": "the free-energy barrier at 25 °C, in kJ/mol, as the largest rise from the separate reactants, their complex or an intermediate", "methods_and_checks": ["Each cluster is a free molecule, whose name gives the bond that breaks after a dash, or as atoms 1 and 2 of its SMILES, and one step's rate isn't a film's etch rate. The functionals' values are def2-TZVPD single points by PySCF 2.15.1, in SMD water unless another continuum is named, on B3LYP-D4's structures, which a learned potential proposed, and with B3LYP-D4's vibrations. Any CCSD(T) is Psi4 1.11's DLPNO, with MP2's correction to the basis limit and ωB97M-V's solvation. The separate reactants are the cluster alone, and the etchant with its waters, each at 1 mol/L but for water, which is pure. Every method's barrier is along the path whose top is the lowest found by ωB97M-V, though it may start from a minimum beside that path, and every method's highest free energy is on that same path, which needn't be the lowest by the other methods. These calculations missed their check against measurements. ωB97M-V's barriers are 13 kJ/mol (17%) off on average for molecules in water, and order 49 of 53 clearly different pairs rightly, but its differences are about as far off as the measured ones are large. Against films' etch rates it's 27 kJ/mol (30%) off for Si, Ge and their compounds, and 44 (54%) too low for metals' oxides. It orders only 24 of 35 clear pairs of films rightly, and wrongly makes nitride faster than silica in dilute HF, and Ge slower than Si in H₂O₂.", "The continuum alone hydrates a small ion too weakly, so with few waters the separate reactants lie too high, by tens of kJ/mol where there are none, and the levels above them are too low. The barrier can still be much higher, with so little water to carry a proton or hydrate the group that leaves.", "In our oxidations by peroxides, ωB97M-V is on average 14 kJ/mol (about 12% of the barrier) above CCSD(T) at 100 highest saddles whose O–O is over 1.7 Å, by up to 49, but on average level with it at 292 shorter ones. So a barrier with a long O–O is probably too high, and its choice between two mechanisms with unlike O–O lengths is unreliable.", "The products' complex is the lowest oxidised form that was found, which may lie further steps beyond the last saddle."], "members": [{"member": "SiH(SiH₃)₂–H", "note": "Oxidation in several steps.", "ωB97M-V": 64.0, "PBE0-D3(BJ)": 41.9, "r²SCAN-D4": 22.5, "LC-ωPBE-D3(BJ)": 78.5, "CCSD(T)": 42.4, "ωB97M-V in C-PCM": 65.2}, {"member": "Si(SiH₃)₃–H", "note": "Oxidation in several steps. Its record lists a doubt.", "ωB97M-V": 75.5, "PBE0-D3(BJ)": 52.8, "r²SCAN-D4": 23.8, "LC-ωPBE-D3(BJ)": 94.0, "CCSD(T)": 49.6, "ωB97M-V in C-PCM": 80.1}], "agreement": {"margin": 4.0, "all methods": {"on_each_member's_sign": {"agree": 2, "disagree": 0}, "on_each_pair's_order": {"agree": 0, "disagree": 0, "too_close_to_tell": 1}}, "PBE0-D3(BJ) against ωB97M-V": {"on_each_member's_sign": {"agree": 2, "disagree": 0}, "on_each_pair's_order": {"agree": 1, "disagree": 0}, "mean_difference": -22.4, "mean_absolute_difference_as_percent_of_the_mean_size": 32.1, "mean_absolute_difference_in_changes_between_members_as_percent_of_their_mean_size": 5.2}, "r²SCAN-D4 against ωB97M-V": {"on_each_member's_sign": {"agree": 2, "disagree": 0}, "on_each_pair's_order": {"agree": 0, "disagree": 0, "too_close_to_tell": 1}, "mean_difference": -46.6, "mean_absolute_difference_as_percent_of_the_mean_size": 66.8, "mean_absolute_difference_in_changes_between_members_as_percent_of_their_mean_size": 88.7}, "LC-ωPBE-D3(BJ) against ωB97M-V": {"on_each_member's_sign": {"agree": 2, "disagree": 0}, "on_each_pair's_order": {"agree": 1, "disagree": 0}, "mean_difference": 16.5, "mean_absolute_difference_as_percent_of_the_mean_size": 23.7, "mean_absolute_difference_in_changes_between_members_as_percent_of_their_mean_size": 34.8}, "CCSD(T) against ωB97M-V": {"on_each_member's_sign": {"agree": 2, "disagree": 0}, "on_each_pair's_order": {"agree": 1, "disagree": 0}, "mean_difference": -23.8, "mean_absolute_difference_as_percent_of_the_mean_size": 34.1, "mean_absolute_difference_in_changes_between_members_as_percent_of_their_mean_size": 37.4}, "ωB97M-V in C-PCM against ωB97M-V": {"on_each_member's_sign": {"agree": 2, "disagree": 0}, "on_each_pair's_order": {"agree": 1, "disagree": 0}, "mean_difference": 2.9, "mean_absolute_difference_as_percent_of_the_mean_size": 4.2, "mean_absolute_difference_in_changes_between_members_as_percent_of_their_mean_size": 29.6}}}, {"quantity": "the path's highest free energy above the separate reactants at 25 °C, in kJ/mol", "methods_and_checks": ["Each cluster is a free molecule, whose name gives the bond that breaks after a dash, or as atoms 1 and 2 of its SMILES, and one step's rate isn't a film's etch rate. The functionals' values are def2-TZVPD single points by PySCF 2.15.1, in SMD water unless another continuum is named, on B3LYP-D4's structures, which a learned potential proposed, and with B3LYP-D4's vibrations. Any CCSD(T) is Psi4 1.11's DLPNO, with MP2's correction to the basis limit and ωB97M-V's solvation. The separate reactants are the cluster alone, and the etchant with its waters, each at 1 mol/L but for water, which is pure. Every method's barrier is along the path whose top is the lowest found by ωB97M-V, though it may start from a minimum beside that path, and every method's highest free energy is on that same path, which needn't be the lowest by the other methods. These calculations missed their check against measurements. ωB97M-V's barriers are 13 kJ/mol (17%) off on average for molecules in water, and order 49 of 53 clearly different pairs rightly, but its differences are about as far off as the measured ones are large. Against films' etch rates it's 27 kJ/mol (30%) off for Si, Ge and their compounds, and 44 (54%) too low for metals' oxides. It orders only 24 of 35 clear pairs of films rightly, and wrongly makes nitride faster than silica in dilute HF, and Ge slower than Si in H₂O₂.", "The continuum alone hydrates a small ion too weakly, so with few waters the separate reactants lie too high, by tens of kJ/mol where there are none, and the levels above them are too low. The barrier can still be much higher, with so little water to carry a proton or hydrate the group that leaves.", "In our oxidations by peroxides, ωB97M-V is on average 14 kJ/mol (about 12% of the barrier) above CCSD(T) at 100 highest saddles whose O–O is over 1.7 Å, by up to 49, but on average level with it at 292 shorter ones. So a barrier with a long O–O is probably too high, and its choice between two mechanisms with unlike O–O lengths is unreliable.", "The products' complex is the lowest oxidised form that was found, which may lie further steps beyond the last saddle."], "members": [{"member": "SiH(SiH₃)₂–H", "ωB97M-V": 55.8, "PBE0-D3(BJ)": 34.2, "r²SCAN-D4": 22.5, "LC-ωPBE-D3(BJ)": 78.5, "CCSD(T)": 38.8, "ωB97M-V in C-PCM": 30.8}, {"member": "Si(SiH₃)₃–H", "ωB97M-V": 67.5, "PBE0-D3(BJ)": 45.3, "r²SCAN-D4": 23.3, "LC-ωPBE-D3(BJ)": 94.0, "CCSD(T)": 47.7, "ωB97M-V in C-PCM": 44.6}], "agreement": {"margin": 4.0, "all methods": {"on_each_member's_sign": {"agree": 2, "disagree": 0}, "on_each_pair's_order": {"agree": 0, "disagree": 0, "too_close_to_tell": 1}}, "PBE0-D3(BJ) against ωB97M-V": {"on_each_member's_sign": {"agree": 2, "disagree": 0}, "on_each_pair's_order": {"agree": 1, "disagree": 0}, "mean_difference": -21.9, "mean_absolute_difference_as_percent_of_the_mean_size": 35.5, "mean_absolute_difference_in_changes_between_members_as_percent_of_their_mean_size": 5.1}, "r²SCAN-D4 against ωB97M-V": {"on_each_member's_sign": {"agree": 2, "disagree": 0}, "on_each_pair's_order": {"agree": 0, "disagree": 0, "too_close_to_tell": 1}, "mean_difference": -38.8, "mean_absolute_difference_as_percent_of_the_mean_size": 62.9, "mean_absolute_difference_in_changes_between_members_as_percent_of_their_mean_size": 93.2}, "LC-ωPBE-D3(BJ) against ωB97M-V": {"on_each_member's_sign": {"agree": 2, "disagree": 0}, "on_each_pair's_order": {"agree": 1, "disagree": 0}, "mean_difference": 24.6, "mean_absolute_difference_as_percent_of_the_mean_size": 39.9, "mean_absolute_difference_in_changes_between_members_as_percent_of_their_mean_size": 32.5}, "CCSD(T) against ωB97M-V": {"on_each_member's_sign": {"agree": 2, "disagree": 0}, "on_each_pair's_order": {"agree": 1, "disagree": 0}, "mean_difference": -18.4, "mean_absolute_difference_as_percent_of_the_mean_size": 29.8, "mean_absolute_difference_in_changes_between_members_as_percent_of_their_mean_size": 23.9}, "ωB97M-V in C-PCM against ωB97M-V": {"on_each_member's_sign": {"agree": 2, "disagree": 0}, "on_each_pair's_order": {"agree": 1, "disagree": 0}, "mean_difference": -23.9, "mean_absolute_difference_as_percent_of_the_mean_size": 38.8, "mean_absolute_difference_in_changes_between_members_as_percent_of_their_mean_size": 17.9}}}]}